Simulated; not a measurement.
{"material": "amorphous Si₈₈Sc₁₂ oxide", "family": "silicate, aluminate and oxynitride glasses", "design": {"Al": 0, "Mg": 0, "Sr": 0, "La": 0, "Y": 0, "Sc": 12, "Ta": 0, "Ti": 0, "nitrogen": 0}, "nominal_atomic_percent": {"Si": 29.93, "Sc": 4.08, "O": 65.99}, "method": "One small cell of this glass, which a learned potential quenched from the melt. r²SCAN in the DFT code relaxed the atoms without spin, in a cell whose volume the potential had set, and HSE06 was run on the result. A gap lies between a cell's highest filled and lowest empty levels at Γ, so tail and defect states count. The formation energy is from the elements' crystals and O₂ and N₂ molecules, with no correction. The quench is many orders of magnitude faster than any real melt's, and the glass has no hydrogen or pores, so a deposited film may be denser or lighter. This composition may crystallise or unmix when it is really melted.", "check_against_measurements": "None of these values has been checked against measurements.", "atoms_in_the_cell": {"O": 54, "Sc": 4, "Si": 24}, "shows_crystalline_order": false, "formation_energy_ev_per_atom": -3.017, "r2scan_gap_ev": 4.788, "hse06_gap_ev": 6.096, "relaxation": {"converged": true, "steps": 11, "energy_change_ev": -0.098, "largest_force_left_ev_per_angstrom": 0.008}, "structure_from_the_learned_potential": {"cubic_cell_side_angstrom": 10.707, "positions_angstrom": {"O": [[9.153, 5.851, 3.337], [4.895, 9.428, 8.145], [6.536, 10.647, 10.546], [0.432, 1.158, 8.945], [6.822, 7.005, 3.745], [2.552, 8.042, 8.335], [3.114, 8.442, 0.881], [10.442, 2.6, 6.466], [8.611, 1.04, 5.437], [4.542, 7.254, 9.766], [9.328, 6.97, 0.135], [8.632, 6.681, 8.27], [2.353, 7.728, 5.829], [4.261, 3.432, 7.547], [7.477, 9.978, 8.31], [1.652, 10.595, 1.589], [7.605, 5.106, 10.067], [2.386, 10.246, 9.792], [8.976, 9.593, 10.553], [4.379, 7.554, 4.298], [6.851, 2.651, 0.241], [8.129, 9.589, 3.947], [7.1, 7.93, 9.967], [6.476, 0.936, 3.879], [9.989, 3.292, 3.559], [8.665, 6.984, 5.668], [9.167, 2.811, 9.876], [9.783, 8.566, 2.199], [5.541, 9.389, 2.895], [4.656, 7.179, 7.033], [1.415, 1.299, 4.397], [3.871, 0.604, 3.758], [1.279, 10.021, 7.25], [3.836, 5.333, 5.546], [9.762, 0.488, 2.644], [3.183, 5.683, 0.703], [5.179, 1.084, 1.602], [0.661, 8.599, 0.085], [8.726, 4.074, 1.446], [1.878, 4.198, 6.599], [0.83, 2.627, 0.455], [5.603, 1.131, 7.523], [2.53, 2.722, 2.639], [2.915, 1.264, 7.919], [10.627, 9.637, 4.606], [4.694, 1.862, 9.815], [0.086, 7.66, 7.196], [6.502, 10.008, 5.935], [7.62, 4.629, 5.012], [0.588, 3.769, 8.775], [0.513, 5.002, 1.975], [10.119, 5.112, 6.752], [5.149, 7.1, 1.726], [3.55, 2.775, 5.141]], "Sc": [[2.074, 4.185, 1.269], [8.873, 3.099, 5.168], [0.073, 0.531, 5.671], [0.706, 1.448, 2.287]], "Si": [[9.635, 9.729, 3.328], [4.377, 1.941, 8.22], [3.969, 7.085, 0.592], [7.505, 9.527, 9.877], [0.419, 3.901, 7.164], [1.54, 8.332, 7.105], [8.122, 6.641, 9.8], [9.795, 4.589, 2.559], [6.111, 10.29, 7.475], [1.771, 0.31, 8.544], [5.261, 0.277, 3.003], [4.194, 7.97, 8.377], [3.804, 6.949, 5.66], [5.845, 1.383, 0.175], [2.895, 1.871, 3.993], [3.418, 3.939, 6.231], [7.993, 6.112, 4.444], [1.962, 9.493, 0.483], [9.548, 6.64, 6.961], [5.513, 7.772, 3.156], [0.058, 2.556, 9.734], [8.08, 3.683, 0.042], [9.868, 8.435, 0.606], [7.451, 0.041, 4.828]]}}, "structure_relaxed_by_dft": {"cubic_cell_side_angstrom": 10.707, "positions_angstrom": {"O": [[9.096, 5.91, 3.273], [4.924, 9.405, 8.144], [6.51, 10.63, 10.519], [0.445, 1.152, 8.963], [6.805, 7.043, 3.785], [2.557, 8.058, 8.352], [3.089, 8.453, 0.922], [10.419, 2.586, 6.462], [8.61, 1.017, 5.419], [4.531, 7.277, 9.801], [9.331, 6.974, 0.143], [8.669, 6.632, 8.272], [2.34, 7.698, 5.851], [4.278, 3.414, 7.531], [7.499, 9.974, 8.304], [1.631, 10.618, 1.571], [7.623, 5.095, 10.077], [2.412, 10.265, 9.807], [8.939, 9.59, 10.601], [4.36, 7.566, 4.319], [6.872, 2.629, 0.226], [8.123, 9.575, 3.915], [7.117, 7.911, 9.926], [6.466, 0.923, 3.882], [9.935, 3.363, 3.62], [8.698, 7.002, 5.654], [9.177, 2.816, 9.843], [9.845, 8.577, 2.213], [5.529, 9.395, 2.897], [4.632, 7.15, 7.056], [1.408, 1.309, 4.379], [3.847, 0.601, 3.726], [1.285, 10.022, 7.258], [3.838, 5.321, 5.531], [9.789, 0.494, 2.696], [3.157, 5.705, 0.722], [5.178, 1.096, 1.598], [0.647, 8.631, 0.047], [8.776, 4.031, 1.436], [1.887, 4.135, 6.564], [0.825, 2.663, 0.44], [5.606, 1.107, 7.515], [2.511, 2.731, 2.633], [2.917, 1.266, 7.919], [10.589, 9.642, 4.657], [4.698, 1.866, 9.804], [0.093, 7.661, 7.216], [6.523, 9.988, 5.933], [7.632, 4.667, 5.017], [0.601, 3.757, 8.742], [0.505, 5.026, 2.007], [10.152, 5.107, 6.717], [5.132, 7.099, 1.753], [3.6, 2.76, 5.11]], "Sc": [[2.054, 4.214, 1.301], [8.828, 3.114, 5.189], [0.072, 0.546, 5.658], [0.688, 1.457, 2.255]], "Si": [[9.64, 9.726, 3.338], [4.389, 1.927, 8.208], [3.946, 7.098, 0.624], [7.5, 9.514, 9.87], [0.425, 3.876, 7.132], [1.545, 8.328, 7.119], [8.143, 6.622, 9.798], [9.774, 4.619, 2.579], [6.131, 10.27, 7.468], [1.78, 0.308, 8.557], [5.25, 0.282, 2.999], [4.195, 7.962, 8.392], [3.795, 6.935, 5.673], [5.85, 1.373, 0.162], [2.884, 1.877, 3.972], [3.437, 3.917, 6.211], [7.99, 6.142, 4.438], [1.948, 9.502, 0.483], [9.573, 6.623, 6.948], [5.494, 7.782, 3.18], [0.069, 2.572, 9.721], [8.1, 3.667, 0.038], [9.867, 8.438, 0.612], [7.453, 0.021, 4.811]]}}, "run_times": ["a learned potential's quench at 7 K/ps in LAMMPS, 4 melts to a run, 4 runs (400 atoms): 3,556 to 4,234 s each on 4 vCPUs (AMD EPYC).", "a learned potential's quench of 6 small cells in LAMMPS (82 atoms): 193 s on 4 vCPUs (AMD EPYC).", "r²SCAN relaxation, 6 runs (80 to 82 atoms): 35 to 86 s each on 16 vCPUs (Intel Xeon).", "r²SCAN single point, 6 runs (80 to 82 atoms): 8 to 20 s each on 16 vCPUs (Intel Xeon).", "HSE06 single point, 6 runs (80 to 82 atoms): 18 to 36 s each on 16 vCPUs (Intel Xeon)."]}